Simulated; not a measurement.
{"series": "Wet etching by water, helped by H₂SO₄, with 3 further water molecules: Si–OSiH₃, with OH or F on the centre", "what_changes": "the number of F groups on the centre", "about": "These values are gathered from the members' own records, and the series may have further members that aren't given here. A pair of members is compared in the methods that have both. The methods disagree on it if two put it in opposite orders, each by more than any stated margin, and it's otherwise too close to tell if one is within that margin. Signs are counted likewise. A percentage is null where the mean size is within the margin. Agreement between methods doesn't show that they're right.", "quantities": [{"quantity": "the free-energy barrier at 25 °C, in kJ/mol, as the largest rise from the separate reactants, their complex or an intermediate", "methods_and_checks": ["Each cluster is a free molecule, whose name gives the bond that breaks after a dash, or as atoms 1 and 2 of its SMILES, and one step's rate isn't a film's etch rate. The functionals' values are def2-TZVPD single points by PySCF 2.15.1, in SMD water unless another continuum is named, on B3LYP-D4's structures, which a learned potential proposed, and with B3LYP-D4's vibrations. Any CCSD(T) is Psi4 1.11's DLPNO, with MP2's correction to the basis limit and ωB97M-V's solvation. The separate reactants are the cluster alone, and the etchant with its waters, each at 1 mol/L but for water, which is pure. Every method's barrier is along the path whose top is the lowest found by ωB97M-V, though it may start from a minimum beside that path, and every method's highest free energy is on that same path, which needn't be the lowest by the other methods. These calculations missed their check against measurements. ωB97M-V's barriers are 13 kJ/mol (17%) off on average for molecules in water, and order 49 of 53 clearly different pairs rightly, but its differences are about as far off as the measured ones are large. Against films' etch rates it's 27 kJ/mol (30%) off for Si, Ge and their compounds, and 44 (54%) too low for metals' oxides. It orders only 24 of 35 clear pairs of films rightly, and wrongly makes nitride faster than silica in dilute HF, and Ge slower than Si in H₂O₂.", "Water's own path also runs in such a bath, so a barrier above water's doesn't mean that this etchant slows the step.", "The etchant's parts start together, and the cost of bringing them together from a dilute bath is left out."], "members": [{"member": "Si(OH)₃–OSiH₃", "note": "Associative. Its zero leaves out the coming together of HSO₄⁻ and H₃O⁺ from a dilute bath, whose free energy is +13 kJ/mol by ωB97M-V at 1 mol/L, from three waters round each.", "ωB97M-V": 72.7, "PBE0-D3(BJ)": 75.0, "r²SCAN-D4": 70.0, "LC-ωPBE-D3(BJ)": 74.8, "ωB97M-V in C-PCM": 69.6}, {"member": "Si(OH)₂F–OSiH₃", "note": "Associative. Its zero leaves out the coming together of HSO₄⁻ and H₃O⁺ from a dilute bath, whose free energy is +13 kJ/mol by ωB97M-V at 1 mol/L, from three waters round each.", "ωB97M-V": 63.7, "PBE0-D3(BJ)": 66.5, "r²SCAN-D4": 62.1, "LC-ωPBE-D3(BJ)": 68.7, "ωB97M-V in C-PCM": 71.2}, {"member": "Si(OH)F₂–OSiH₃", "note": "Associative. Its zero leaves out the coming together of HSO₄⁻ and H₃O⁺ from a dilute bath, whose free energy is +13 kJ/mol by ωB97M-V at 1 mol/L, from three waters round each.", "ωB97M-V": 51.3, "PBE0-D3(BJ)": 56.3, "r²SCAN-D4": 50.2, "LC-ωPBE-D3(BJ)": 56.5, "ωB97M-V in C-PCM": 52.2}, {"member": "SiF₃–OSiH₃", "note": "Associative. Its zero leaves out the coming together of HSO₄⁻ and H₃O⁺ from a dilute bath, whose free energy is +13 kJ/mol by ωB97M-V at 1 mol/L, from three waters round each.", "ωB97M-V": 45.8, "PBE0-D3(BJ)": 50.7, "r²SCAN-D4": 46.5, "LC-ωPBE-D3(BJ)": 49.2, "ωB97M-V in C-PCM": 54.8}], "agreement": {"margin": 4.0, "all methods": {"on_each_member's_sign": {"agree": 4, "disagree": 0}, "on_each_pair's_order": {"agree": 4, "disagree": 0, "too_close_to_tell": 2}}, "PBE0-D3(BJ) against ωB97M-V": {"on_each_member's_sign": {"agree": 4, "disagree": 0}, "on_each_pair's_order": {"agree": 6, "disagree": 0}, "mean_difference": 3.75, "mean_absolute_difference_as_percent_of_the_mean_size": 6.4, "mean_absolute_difference_in_changes_between_members_as_percent_of_their_mean_size": 11.0}, "r²SCAN-D4 against ωB97M-V": {"on_each_member's_sign": {"agree": 4, "disagree": 0}, "on_each_pair's_order": {"agree": 5, "disagree": 0, "too_close_to_tell": 1}, "mean_difference": -1.17, "mean_absolute_difference_as_percent_of_the_mean_size": 2.6, "mean_absolute_difference_in_changes_between_members_as_percent_of_their_mean_size": 11.5}, "LC-ωPBE-D3(BJ) against ωB97M-V": {"on_each_member's_sign": {"agree": 4, "disagree": 0}, "on_each_pair's_order": {"agree": 6, "disagree": 0}, "mean_difference": 3.93, "mean_absolute_difference_as_percent_of_the_mean_size": 6.7, "mean_absolute_difference_in_changes_between_members_as_percent_of_their_mean_size": 11.7}, "ωB97M-V in C-PCM against ωB97M-V": {"on_each_member's_sign": {"agree": 4, "disagree": 0}, "on_each_pair's_order": {"agree": 4, "disagree": 0, "too_close_to_tell": 2}, "mean_difference": 3.57, "mean_absolute_difference_as_percent_of_the_mean_size": 8.8, "mean_absolute_difference_in_changes_between_members_as_percent_of_their_mean_size": 46.1}}}, {"quantity": "the path's highest free energy above the separate reactants at 25 °C, in kJ/mol", "methods_and_checks": ["Each cluster is a free molecule, whose name gives the bond that breaks after a dash, or as atoms 1 and 2 of its SMILES, and one step's rate isn't a film's etch rate. The functionals' values are def2-TZVPD single points by PySCF 2.15.1, in SMD water unless another continuum is named, on B3LYP-D4's structures, which a learned potential proposed, and with B3LYP-D4's vibrations. Any CCSD(T) is Psi4 1.11's DLPNO, with MP2's correction to the basis limit and ωB97M-V's solvation. The separate reactants are the cluster alone, and the etchant with its waters, each at 1 mol/L but for water, which is pure. Every method's barrier is along the path whose top is the lowest found by ωB97M-V, though it may start from a minimum beside that path, and every method's highest free energy is on that same path, which needn't be the lowest by the other methods. These calculations missed their check against measurements. ωB97M-V's barriers are 13 kJ/mol (17%) off on average for molecules in water, and order 49 of 53 clearly different pairs rightly, but its differences are about as far off as the measured ones are large. Against films' etch rates it's 27 kJ/mol (30%) off for Si, Ge and their compounds, and 44 (54%) too low for metals' oxides. It orders only 24 of 35 clear pairs of films rightly, and wrongly makes nitride faster than silica in dilute HF, and Ge slower than Si in H₂O₂.", "Water's own path also runs in such a bath, so a barrier above water's doesn't mean that this etchant slows the step.", "The etchant's parts start together, and the cost of bringing them together from a dilute bath is left out."], "members": [{"member": "Si(OH)₃–OSiH₃", "ωB97M-V": 72.7, "PBE0-D3(BJ)": 75.0, "r²SCAN-D4": 70.0, "LC-ωPBE-D3(BJ)": 74.8, "ωB97M-V in C-PCM": 69.6}, {"member": "Si(OH)₂F–OSiH₃", "ωB97M-V": 63.7, "PBE0-D3(BJ)": 66.5, "r²SCAN-D4": 62.1, "LC-ωPBE-D3(BJ)": 68.7, "ωB97M-V in C-PCM": 71.2}, {"member": "Si(OH)F₂–OSiH₃", "ωB97M-V": 51.3, "PBE0-D3(BJ)": 56.3, "r²SCAN-D4": 50.2, "LC-ωPBE-D3(BJ)": 56.5, "ωB97M-V in C-PCM": 52.2}, {"member": "SiF₃–OSiH₃", "ωB97M-V": 45.8, "PBE0-D3(BJ)": 50.7, "r²SCAN-D4": 46.5, "LC-ωPBE-D3(BJ)": 49.2, "ωB97M-V in C-PCM": 54.8}], "agreement": {"margin": 4.0, "all methods": {"on_each_member's_sign": {"agree": 4, "disagree": 0}, "on_each_pair's_order": {"agree": 4, "disagree": 0, "too_close_to_tell": 2}}, "PBE0-D3(BJ) against ωB97M-V": {"on_each_member's_sign": {"agree": 4, "disagree": 0}, "on_each_pair's_order": {"agree": 6, "disagree": 0}, "mean_difference": 3.75, "mean_absolute_difference_as_percent_of_the_mean_size": 6.4, "mean_absolute_difference_in_changes_between_members_as_percent_of_their_mean_size": 11.0}, "r²SCAN-D4 against ωB97M-V": {"on_each_member's_sign": {"agree": 4, "disagree": 0}, "on_each_pair's_order": {"agree": 5, "disagree": 0, "too_close_to_tell": 1}, "mean_difference": -1.17, "mean_absolute_difference_as_percent_of_the_mean_size": 2.6, "mean_absolute_difference_in_changes_between_members_as_percent_of_their_mean_size": 11.5}, "LC-ωPBE-D3(BJ) against ωB97M-V": {"on_each_member's_sign": {"agree": 4, "disagree": 0}, "on_each_pair's_order": {"agree": 6, "disagree": 0}, "mean_difference": 3.93, "mean_absolute_difference_as_percent_of_the_mean_size": 6.7, "mean_absolute_difference_in_changes_between_members_as_percent_of_their_mean_size": 11.7}, "ωB97M-V in C-PCM against ωB97M-V": {"on_each_member's_sign": {"agree": 4, "disagree": 0}, "on_each_pair's_order": {"agree": 4, "disagree": 0, "too_close_to_tell": 2}, "mean_difference": 3.57, "mean_absolute_difference_as_percent_of_the_mean_size": 8.8, "mean_absolute_difference_in_changes_between_members_as_percent_of_their_mean_size": 46.1}}}]}